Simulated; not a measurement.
{"series": "Adsorption of the hydrides of group 15 on Ru(0001), with a quarter layer of O in hcp hollows (2×2)", "what_changes": "the element", "about": "These values are gathered from the members' own records, and the series may have further members that aren't given here. A pair of members is compared in the methods that have both. The methods disagree on it if two put it in opposite orders, each by more than any stated margin, and it's otherwise too close to tell if one is within that margin. Signs are counted likewise. A percentage is null where the mean size is within the margin. Agreement between methods doesn't show that they're right.", "quantities": [{"quantity": "adsorption energy, in eV", "methods_and_checks": ["Plane-wave PAW DFT, with one adsorbate in a periodic slab's cell. A learned potential proposed the poses, r²SCAN+rVV10 relaxed the best, and the other functionals took its lowest structure, which they relaxed again on metals and left as it was elsewhere, so another form may be lower in them. Each value is for the lowest structure found in which the adsorbate stays whole, counted from the clean slab and the free adsorbate, and is negative for binding. A member that reacted in every start, or in effect in its lowest structure, is missing. Reactions weren't searched for and no barrier was calculated, so a member with no remark on a lower product may be only metastable too. Members can also differ in their cell, as each one's coverage shows, and unlike surfaces in their slab's thickness and in how fully they're ended."], "members": [{"member": "NH3", "note": "1.0 per nm²; N bonded to the surface's Ru at 2.18 Å; its class is unchecked against measurements", "r²SCAN+rVV10": -1.65, "rev-vdW-DF2": -1.51, "vdW-DF2": -1.2, "RPBE": -0.92}, {"member": "PH3", "note": "1.0 per nm²; P bonded to the surface's Ru at 2.31 Å; the search also met a lower product of a reaction, at -2.10 eV in r²SCAN+rVV10; its class is unchecked against measurements", "r²SCAN+rVV10": -2.02, "rev-vdW-DF2": -1.82, "vdW-DF2": -1.29, "RPBE": -1.15}, {"member": "AsH3", "note": "1.0 per nm²; As bonded to the surface's Ru at 2.44 Å; the search also met a lower product of a reaction, at -3.17 eV in r²SCAN+rVV10; its class is unchecked against measurements", "r²SCAN+rVV10": -1.64, "rev-vdW-DF2": -1.44, "vdW-DF2": -0.93, "RPBE": -0.78}], "agreement": {"margin": 0.05, "all methods": {"on_each_member's_sign": {"agree": 3, "disagree": 0}, "on_each_pair's_order": {"agree": 2, "disagree": 0, "too_close_to_tell": 1}}, "rev-vdW-DF2 against r²SCAN+rVV10": {"on_each_member's_sign": {"agree": 3, "disagree": 0}, "on_each_pair's_order": {"agree": 2, "disagree": 0, "too_close_to_tell": 1}, "mean_difference": 0.18, "mean_absolute_difference_as_percent_of_the_mean_size": 10.2, "mean_absolute_difference_in_changes_between_members_as_percent_of_their_mean_size": 15.8}, "vdW-DF2 against r²SCAN+rVV10": {"on_each_member's_sign": {"agree": 3, "disagree": 0}, "on_each_pair's_order": {"agree": 2, "disagree": 0, "too_close_to_tell": 1}, "mean_difference": 0.63, "mean_absolute_difference_as_percent_of_the_mean_size": 35.6, "mean_absolute_difference_in_changes_between_members_as_percent_of_their_mean_size": 73.7}, "RPBE against r²SCAN+rVV10": {"on_each_member's_sign": {"agree": 3, "disagree": 0}, "on_each_pair's_order": {"agree": 2, "disagree": 0, "too_close_to_tell": 1}, "mean_difference": 0.82, "mean_absolute_difference_as_percent_of_the_mean_size": 46.3, "mean_absolute_difference_in_changes_between_members_as_percent_of_their_mean_size": 36.8}}}]}